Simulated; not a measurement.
{"material": "Ni2ZrAl", "structure_type": "Heusler", "space_group": "Fm-3m (225)", "method": "Plane-wave PAW DFT, on a perfect, fully ordered crystal. r²SCAN, PBEsol and RPBE each relaxed it at 0 K within its space group, and searched its primitive cell for a lower electronic or magnetic state. Each keeps its own lattice. The main method is r²SCAN, whose lattice and moments any further method takes, with no such search. Spin–orbit coupling is left out unless it's named. The values are thermal means at 295 K over the interpolated bands' Fermi surface, of both spins. ρλ is the resistivity times the mean free path if every state has the same path, and at equal specularity and reflection a lower one usually means that walls and grain boundaries cost less. Its mean is that of the mean conductivity. The ballistic conductance is per area of the named plane. Sheets are counted in the double-zone scheme where the space group sticks bands together. A separate HSE06 run did search for a lower state, and the doubts give its result. These values have no lab check of their own.", "conventional_cell_by_method": {"r²SCAN": {"a_A": 6.0839}, "PBEsol": {"a_A": 6.0559}, "RPBE": {"a_A": 6.1758}}, "primitive_cell_in_r²SCAN": {"vectors_A": [[0.0, 3.0419, 3.0419], [3.0419, 0.0, 3.0419], [3.0419, 3.0419, 0.0]], "fractional_sites": [["Zr", 0.5, 0.5, 0.5], ["Al", 0.0, 0.0, 0.0], ["Ni", 0.75, 0.75, 0.75], ["Ni", 0.25, 0.25, 0.25]]}, "doubts": ["Some of these results are doubtful; see the notes after them."], "by_method": {"r²SCAN": {"rho_lambda_1e-16_ohm_m2": 9.51, "ballistic_conductance_1e15_S_m2": {"(001)": 0.701, "(110)": 0.783, "(111)": 0.848, "mean over all planes": 0.789}, "area_of_both_spins_per_A2": 32.2, "mean_speed_1e5_m_s": 3.98, "states_per_eV_and_atom": 0.768}, "PBEsol": {"rho_lambda_1e-16_ohm_m2": 9.36, "ballistic_conductance_1e15_S_m2": {"(001)": 0.713, "(110)": 0.794, "(111)": 0.863, "mean over all planes": 0.801}, "area_of_both_spins_per_A2": 32.7, "mean_speed_1e5_m_s": 3.87, "states_per_eV_and_atom": 0.801}, "RPBE": {"rho_lambda_1e-16_ohm_m2": 9.73, "ballistic_conductance_1e15_S_m2": {"(001)": 0.687, "(110)": 0.765, "(111)": 0.83, "mean over all planes": 0.771}, "area_of_both_spins_per_A2": 31.4, "mean_speed_1e5_m_s": 3.76, "states_per_eV_and_atom": 0.837}, "r²SCAN with spin–orbit coupling": {"rho_lambda_1e-16_ohm_m2": 9.66, "ballistic_conductance_1e15_S_m2": {"(001)": 0.689, "(110)": 0.771, "(111)": 0.834, "mean over all planes": 0.776}, "area_of_both_spins_per_A2": 31.6, "mean_speed_1e5_m_s": 3.96, "states_per_eV_and_atom": 0.767}, "LAK": {"rho_lambda_1e-16_ohm_m2": 9.73, "ballistic_conductance_1e15_S_m2": {"(001)": 0.685, "(110)": 0.767, "(111)": 0.827, "mean over all planes": 0.771}, "area_of_both_spins_per_A2": 31.4, "mean_speed_1e5_m_s": 3.77, "states_per_eV_and_atom": 0.785}, "TASK": {"rho_lambda_1e-16_ohm_m2": 9.47, "ballistic_conductance_1e15_S_m2": {"(001)": 0.7, "(110)": 0.786, "(111)": 0.853, "mean over all planes": 0.792}, "area_of_both_spins_per_A2": 32.3, "mean_speed_1e5_m_s": 4.27, "states_per_eV_and_atom": 0.718}, "HSE06": {"rho_lambda_1e-16_ohm_m2": 9.97, "ballistic_conductance_1e15_S_m2": {"(001)": 0.675, "(110)": 0.749, "(111)": 0.805, "mean over all planes": 0.752}, "area_of_both_spins_per_A2": 30.7, "mean_speed_1e5_m_s": 4.92, "states_per_eV_and_atom": 0.594}}, "mean_rho_lambda": {"range_across_methods_as_percent_of_their_mean": 6.4, "over_copper's_in_the_same_functional": {"r²SCAN": 1.45, "PBEsol": 1.44, "RPBE": 1.41, "r²SCAN with spin–orbit coupling": 1.47, "LAK": 1.48, "TASK": 1.44, "HSE06": 1.52}}, "sheets_in_r²SCAN_at_0_K_with_at_least_1_percent_of_the_area": [{"copies": 1, "form": "open", "percent_of_the_area": 75.0, "mean_speed_1e5_m_s": 4.01}, {"copies": 3, "form": "closed, around electrons", "percent_of_the_area": 13.0, "mean_speed_1e5_m_s": 4.84}, {"copies": 4, "form": "closed, around holes", "percent_of_the_area": 11.0, "mean_speed_1e5_m_s": 2.59}], "percent_of_the_projected_states_within_0.1_eV_of_the_Fermi_level_in_r²SCAN": {"Zr s": 1, "Zr d": 27, "Al s": 1, "Al p": 14, "Ni s": 3, "Ni p": 2, "Ni d": 52}, "notes_on_the_results": {"doubts": ["Its lattice has imaginary harmonic phonons at 295 K in r²SCAN, PBEsol and r²SCAN with spin–orbit coupling, of up to 1.8i meV. Whether the real crystal keeps this structure wasn't calculated.", "In HSE06 the program warned of a possible lower state, with a gap or unpaired spins, though true metals can get that warning too. A search of the primitive cell found one 57 meV an atom lower, with moments of up to 0.71 µB and a lower symmetry than the crystal's. All other HSE06 values here are of the higher state. In HSE06 the lower one's mean ρλ is 18.3e-16 Ω m², or 1.84 times the higher one's. Hybrids tend to overstate metals' magnetism, and no finer mesh was tried, so the real crystal may have no such state."]}, "run_times": ["r²SCAN relaxation of the crystal, with a search for lower electronic states, in the DFT code (4 atoms): 35 s on 32 vCPUs (AMD EPYC).", "PBEsol relaxation of the crystal, with a search for lower electronic states, in the DFT code (4 atoms): 20 s on 32 vCPUs (AMD EPYC).", "RPBE relaxation of the crystal, with a search for lower electronic states, in the DFT code (4 atoms): 25 s on 32 vCPUs (AMD EPYC).", "r²SCAN Fermi surface, in the DFT code (4 atoms): 14 s on 16 vCPUs (AMD EPYC).", "PBEsol Fermi surface, in the DFT code (4 atoms): 7 s on 16 vCPUs (AMD EPYC).", "RPBE Fermi surface, in the DFT code (4 atoms): 9 s on 16 vCPUs (AMD EPYC).", "r²SCAN with spin–orbit coupling Fermi surface, in the DFT code (4 atoms): 21 s on 16 vCPUs (AMD EPYC).", "LAK Fermi surface, in the DFT code (4 atoms): 13 s on 16 vCPUs (AMD EPYC).", "TASK Fermi surface, in the DFT code (4 atoms): 14 s on 16 vCPUs (AMD EPYC).", "HSE06 Fermi surface, in the DFT code (4 atoms): 19 s on 16 vCPUs (AMD EPYC).", "HSE06 Fermi surface after a search for lower electronic states, in the DFT code (4 atoms): 211 s on 16 vCPUs (AMD EPYC)."]}